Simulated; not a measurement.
{"material": "P-3m1 La₂O₃(0001) on P4₂/m La₂Pd₂O₅(100)", "family": "junctions of semiconductors and insulators", "design": {"substrate": "La2Pd2O5", "film": "La2O3", "fit": 1}, "method": "One abrupt interface between two stoichiometric slabs in vacuum, at 0 K, with the film strained to the substrate. Indices are on the axes of each space group's standard setting. Each crystal was relaxed beforehand in r²SCAN+rVV10 in VASP. The learned potential PET-MAD ranked its faces and endings, and with D3 chose the arrangement, and but for magnetic metals and some other magnets set the film's thinning and inner displacements and each slab's far face, which DFT holds as they are. r²SCAN+rVV10 in our DFT code (PAW, 480 eV, dipole correction) relaxed up to 6 Å on each side of the interface, and the same atoms of each slab alone, for up to three pairs of endings. The values are those of the pair with the highest work of separation less the cost of its two cuts, which is the potential's less what the bare slabs gain in DFT. Band edges are those of the unstrained bulk crystals in HSE06, plus any spin–orbit shift from r²SCAN in VASP, lined up by the atoms' potentials in each slab's middle, and followed to the interface along any field there.", "check_against_measurements": {"summary": "The valence offsets were compared with published measurements on 103 pairs, whatever face was measured, and the conduction offsets on 40, many of them derived from measured gaps. They were 0.91 and 0.93 eV off (root mean square). Half of the valence offsets were within 0.38 eV, but 19 missed by over 1 eV, and the worst by 3.9 eV. Sorted afterwards, those with a face that is said to be made neutral by a partly filled plane, or with a warning of a field, did no better than predicting no change, and those with a gap of over 6 eV were about 1.2 eV off. The work and the dipole are unchecked. About a fifth of the library was added after this comparison: most of its magnets, ordered alloys and semimetals, every crystal of over 24 atoms, and those with Pr, Nd or a noble gas.", "properties": {"valence offset": {"bar": "missed, with a mean error in a change of 0.92 eV, against a bar of 0.35 and 1.76 for predicting no change", "least_change_taken_as_resolved": "0.95 eV"}, "conduction offset": {"bar": "missed, with a mean error in a change of 0.70 eV, against a bar of 0.35 and 1.42 for predicting no change", "least_change_taken_as_resolved": "0.95 eV"}}}, "warnings": ["Nothing tests how far the two crystals would react in time, or whether this interface could be grown. Other faces, endings or oxygen contents can give very different values."], "caution": "Some of these results are doubtful; see the notes after them.", "substrate": {"formula": "La2Pd2O5", "space_group": "P4_2/m", "lattice_lengths_A": [6.678, 6.678, 5.611], "face": "(100)", "cells_in_the_ending": 1, "outer_planes_before_relaxing": "O, La at 0.7 Å, O₂ at 1.3 Å, La at 1.8 Å (the cut goes through a plane of O₂, and leaves it partly filled, with O)", "on_the_relaxed_bare_face": "each element's outermost atom lies at a depth of 0.0 Å for O, 0.7 Å for La and 2.0 Å for Pd", "hse06_gap_eV": 2.86, "r2scan_rvv10_gap_without_spin_orbit_coupling_eV": 1.48, "spin_orbit_coupling_included": true, "bare_ionisation_energy_eV": 5.47, "bare_electron_affinity_eV": 2.61}, "film": {"formula": "La2O3", "space_group": "P-3m1", "lattice_lengths_A": [3.924, 3.924, 6.077], "face": "(0001)", "cells_in_the_ending": 1, "outer_planes_before_relaxing": "O, La at 0.7 Å, O at 2.1 Å", "on_the_relaxed_bare_face": "each element's outermost atom lies at a depth of 0.0 Å for O and 0.7 Å for La", "note": "The lattice lengths are the unstrained crystal's, and the bare levels the strained film's.", "hse06_gap_eV": 5.27, "r2scan_rvv10_gap_without_spin_orbit_coupling_eV": 4.18, "spin_orbit_coupling_included": true, "bare_ionisation_energy_eV": 6.74, "bare_electron_affinity_eV": 1.46}, "fit": "6 cells of La₂O₃(0001) on 2 of La₂Pd₂O₅(100), with [1-100] along [010], in 74.9 Å² and 234 atoms; the film is strained by −1.8% and −4.7% in the plane and +4.1% along its normal", "values": {"valence_offset_eV": -0.26, "conduction_offset_eV": 2.16, "work_of_separation_J_per_m2": 1.08, "shortest_distance_across_A": 2.27, "interface_dipole_eV": 1.01, "alignment": "straddling (type I), with the lower conduction edge in La₂Pd₂O₅ and the higher valence edge in La₂Pd₂O₅"}, "standard_errors": {}, "definitions": {"valence_offset_eV": "The film's valence edge less the substrate's.", "conduction_offset_eV": "The film's conduction edge less the substrate's.", "work_of_separation_J_per_m2": "The energy to part the interface into two relaxed slabs, with the film still strained.", "shortest_distance_across_A": "The shortest distance between an atom of the substrate and one of the film.", "interface_dipole_eV": "How far joining raises the film's levels against the substrate's, from where a common vacuum level puts them."}, "search": ["the learned potential PET-MAD, with D3's dispersion, relaxed 32 placings, and has a work of separation of 1.26 J/m² for this one", "La₂Pd₂O₅ ends, before relaxing and in one cell of its face, in O, La at 0.7 Å, O₂ at 1.3 Å, La at 1.8 Å (the cut goes through a plane of O₂, and leaves it partly filled, with O)", "La₂O₃ ends, before relaxing and in one cell of its face, in O, La at 0.7 Å, O at 2.1 Å"], "other_endings": [], "bonding": "shortest distance across 2.27 Å (O–La, the film's atom first); contacts within 1.17 times their covalent radii and 0.7 Å of both atoms' shortest: O–La 6.7 per nm² at 2.27–2.60 Å, La–O 9.3 per nm² at 2.47–2.82 Å", "structure": {"cell_A": [[0.0, 6.678, 0.0], [-11.222, 0.0, 0.0], [0.0, 0.0, 60.48]], "symbols": "O La O O La Pd O O Pd Pd O O Pd La O O La O O La O O La Pd Pd O O Pd O O Pd La O O La O O La O O La Pd Pd O O Pd O O Pd La O O La O O La O O La Pd Pd O O Pd O O Pd La O O La O O La O O La Pd O O Pd Pd O O Pd La O O La O O La O O La Pd Pd O O Pd O O Pd La O O La O O La O O La Pd Pd O O Pd O O Pd La O O La O O La O O La Pd Pd O O Pd O O Pd La O O La O O La O La O O La O La O O La O La O O La O La O O La O La O O La O La O O La O La O O La O La O O La O La O O La O La O O La O La O O La O La O O La O La O O La O La O O La O La O O La O La O O La O La O O La O La O", "substrate_atoms": 144, "positions_from_the_learned_potential_A": [[-1.53, 0.41, 7.71], [-5.77, 1.92, 8.42], [-1.37, 3.91, 8.99], [-4.19, 3.99, 8.94], [-2.63, 5.96, 9.24], [-2.85, 2.7, 9.7], [-4.23, 1.31, 10.23], [-1.47, 1.35, 10.36], [-5.56, 4.63, 10.27], [-5.61, 2.06, 11.58], [-1.43, 5.35, 11.5], [-4.14, 5.35, 11.54], [-2.79, 4.0, 12.19], [-2.81, 0.71, 12.49], [-4.23, 2.72, 12.91], [-1.35, 2.72, 12.93], [-5.61, 4.92, 13.54], [-1.4, 0.0, 14.25], [-4.21, 0.0, 14.25], [-5.61, 1.76, 14.96], [-1.36, 3.97, 15.59], [-4.25, 3.97, 15.59], [-2.81, 5.96, 16.01], [-2.81, 2.7, 16.31], [-5.61, 4.61, 16.95], [-4.17, 1.34, 16.95], [-1.45, 1.34, 16.95], [-5.61, 2.06, 18.22], [-1.45, 5.34, 18.22], [-4.17, 5.34, 18.22], [-2.81, 3.97, 18.86], [-2.81, 0.71, 19.17], [-4.25, 2.7, 19.59], [-1.36, 2.7, 19.59], [-5.61, 4.92, 20.21], [-1.4, 0.0, 20.93], [-4.21, 0.0, 20.93], [-5.61, 1.76, 21.64], [-1.36, 3.97, 22.26], [-4.25, 3.97, 22.26], [-2.81, 5.96, 22.69], [-2.81, 2.7, 22.99], [-5.61, 4.61, 23.63], [-4.17, 1.34, 23.63], [-1.45, 1.34, 23.63], [-5.61, 2.06, 24.9], [-1.45, 5.34, 24.9], [-4.17, 5.34, 24.9], [-2.81, 3.97, 25.54], [-2.81, 0.71, 25.84], [-4.25, 2.7, 26.27], [-1.36, 2.7, 26.27], [-5.61, 4.92, 26.89], [-1.4, 0.0, 27.6], [-4.21, 0.0, 27.6], [-5.61, 1.76, 28.32], [-1.38, 3.93, 28.92], [-4.26, 3.94, 28.94], [-2.81, 5.94, 29.34], [-2.82, 2.68, 29.68], [-5.61, 4.62, 30.29], [-4.19, 1.33, 30.36], [-1.46, 1.34, 30.38], [-5.62, 2.04, 31.65], [-1.49, 5.34, 31.47], [-4.14, 5.3, 31.52], [-2.78, 3.95, 32.22], [-2.92, 0.59, 32.55], [-4.18, 2.68, 32.97], [-1.41, 2.71, 33.05], [-5.52, 4.72, 33.47], [-4.61, 0.09, 34.25], [-7.14, 0.41, 7.71], [-0.16, 1.92, 8.42], [-6.98, 3.91, 8.99], [-9.8, 3.99, 8.94], [-8.24, 5.96, 9.24], [-8.46, 2.7, 9.7], [-9.84, 1.31, 10.23], [-7.08, 1.35, 10.36], [-11.17, 4.63, 10.27], [-0.0, 2.06, 11.58], [-7.04, 5.35, 11.5], [-9.75, 5.35, 11.54], [-8.4, 4.0, 12.19], [-8.42, 0.71, 12.49], [-9.84, 2.72, 12.91], [-6.96, 2.72, 12.93], [0.0, 4.92, 13.54], [-7.01, 0.0, 14.25], [-9.82, 0.0, 14.25], [0.0, 1.76, 14.96], [-6.97, 3.97, 15.59], [-9.86, 3.97, 15.59], [-8.42, 5.96, 16.01], [-8.42, 2.7, 16.31], [0.0, 4.61, 16.95], [-9.78, 1.34, 16.95], [-7.06, 1.34, 16.95], [0.0, 2.06, 18.22], [-7.06, 5.34, 18.22], [-9.78, 5.34, 18.22], [-8.42, 3.97, 18.86], [-8.42, 0.71, 19.17], [-9.86, 2.7, 19.59], [-6.97, 2.7, 19.59], [0.0, 4.92, 20.21], [-7.01, 0.0, 20.93], [-9.82, 0.0, 20.93], [0.0, 1.76, 21.64], [-6.97, 3.97, 22.26], [-9.86, 3.97, 22.26], [-8.42, 5.96, 22.69], [-8.42, 2.7, 22.99], [0.0, 4.61, 23.63], [-9.78, 1.34, 23.63], [-7.06, 1.34, 23.63], [0.0, 2.06, 24.9], [-7.06, 5.34, 24.9], [-9.78, 5.34, 24.9], [-8.42, 3.97, 25.54], [-8.42, 0.71, 25.84], [-9.86, 2.7, 26.27], [-6.97, 2.7, 26.27], [0.0, 4.92, 26.89], [-7.01, 0.0, 27.6], [-9.82, 0.0, 27.6], [0.0, 1.76, 28.32], [-6.98, 3.96, 28.94], [-9.86, 3.94, 28.91], [-8.4, 5.95, 29.34], [-8.42, 2.7, 29.67], [-11.22, 4.62, 30.23], [-9.79, 1.37, 30.4], [-7.06, 1.36, 30.35], [-0.04, 2.07, 31.67], [-7.03, 5.36, 31.58], [-9.7, 5.36, 31.44], [-8.4, 4.0, 32.22], [-8.45, 0.78, 32.47], [-9.86, 2.78, 32.99], [-7.02, 2.69, 33.01], [-11.17, 5.08, 33.3], [-9.79, 0.07, 34.18], [-7.46, 2.43, 52.77], [-9.33, 1.29, 52.06], [-7.46, 0.24, 50.47], [-7.46, 2.5, 48.92], [-9.33, 1.35, 48.19], [-7.46, 2.51, 46.43], [-9.33, 1.36, 45.71], [-7.46, 0.27, 44.15], [-7.46, 2.52, 42.59], [-9.33, 1.37, 41.88], [-7.48, 2.48, 40.1], [-9.3, 1.42, 39.22], [-7.48, 0.09, 38.01], [-7.5, 2.79, 36.39], [-9.43, 1.53, 36.57], [-11.2, 2.43, 52.77], [-1.85, 1.29, 52.06], [-11.2, 0.24, 50.47], [-11.2, 2.5, 48.92], [-1.85, 1.35, 48.19], [-11.2, 2.51, 46.43], [-1.85, 1.36, 45.71], [-11.2, 0.27, 44.15], [-11.2, 2.52, 42.59], [-1.85, 1.37, 41.88], [-0.04, 2.44, 39.91], [-1.83, 1.2, 39.04], [-0.25, 6.33, 37.62], [-0.0, 1.93, 35.21], [-1.57, 0.08, 34.49], [-9.33, 5.77, 52.77], [-11.2, 4.63, 52.06], [-9.33, 3.58, 50.47], [-9.33, 5.84, 48.92], [-11.2, 4.69, 48.19], [-9.33, 5.85, 46.43], [-11.2, 4.7, 45.71], [-9.33, 3.61, 44.15], [-9.33, 5.85, 42.59], [-11.2, 4.71, 41.88], [-9.44, 5.97, 40.15], [-11.12, 4.69, 39.4], [-9.01, 3.94, 37.92], [-9.33, 5.83, 36.38], [-11.03, 4.3, 35.44], [-3.72, 2.43, 52.77], [-5.59, 1.29, 52.06], [-3.72, 0.24, 50.47], [-3.72, 2.5, 48.92], [-5.59, 1.35, 48.19], [-3.72, 2.51, 46.43], [-5.59, 1.36, 45.71], [-3.72, 0.27, 44.15], [-3.72, 2.52, 42.59], [-5.59, 1.37, 41.88], [-3.64, 2.44, 39.92], [-5.63, 1.47, 39.29], [-3.42, 6.46, 37.63], [-3.7, 2.01, 35.55], [-5.57, 1.59, 36.68], [-1.85, 5.77, 52.77], [-3.72, 4.63, 52.06], [-1.85, 3.58, 50.47], [-1.85, 5.84, 48.92], [-3.72, 4.69, 48.19], [-1.85, 5.85, 46.43], [-3.72, 4.7, 45.71], [-1.85, 3.61, 44.15], [-1.85, 5.85, 42.59], [-3.72, 4.71, 41.88], [-1.84, 5.78, 40.08], [-3.79, 4.69, 39.44], [-1.83, 2.7, 36.87], [-1.93, 5.17, 36.22], [-4.08, 4.25, 35.45], [-5.59, 5.77, 52.77], [-7.46, 4.63, 52.06], [-5.59, 3.58, 50.47], [-5.59, 5.84, 48.92], [-7.46, 4.69, 48.19], [-5.59, 5.85, 46.43], [-7.46, 4.7, 45.71], [-5.59, 3.61, 44.15], [-5.59, 5.85, 42.59], [-7.46, 4.71, 41.88], [-5.48, 5.99, 40.16], [-7.46, 4.82, 39.5], [-5.82, 3.98, 38.03], [-5.56, 5.9, 36.56], [-7.28, 4.87, 35.3]], "relaxed_positions_A": [[-1.53, 0.41, 7.71], [-5.77, 1.92, 8.42], [-1.37, 3.91, 8.99], [-4.19, 3.99, 8.94], [-2.63, 5.96, 9.24], [-2.85, 2.7, 9.7], [-4.23, 1.31, 10.23], [-1.47, 1.35, 10.36], [-5.56, 4.63, 10.27], [-5.61, 2.06, 11.58], [-1.43, 5.35, 11.5], [-4.14, 5.35, 11.54], [-2.79, 4.0, 12.19], [-2.81, 0.71, 12.49], [-4.23, 2.72, 12.91], [-1.35, 2.72, 12.93], [-5.61, 4.92, 13.54], [-1.4, 0.0, 14.25], [-4.21, 0.0, 14.25], [-5.61, 1.76, 14.96], [-1.36, 3.97, 15.59], [-4.25, 3.97, 15.59], [-2.81, 5.96, 16.01], [-2.81, 2.7, 16.31], [-5.61, 4.61, 16.95], [-4.17, 1.34, 16.95], [-1.45, 1.34, 16.95], [-5.61, 2.06, 18.22], [-1.45, 5.34, 18.22], [-4.17, 5.34, 18.22], [-2.81, 3.97, 18.86], [-2.81, 0.71, 19.17], [-4.25, 2.7, 19.59], [-1.36, 2.7, 19.59], [-5.61, 4.92, 20.21], [-1.4, 0.0, 20.93], [-4.21, 0.0, 20.93], [-5.61, 1.76, 21.64], [-1.36, 3.97, 22.26], [-4.25, 3.97, 22.26], [-2.81, 5.96, 22.69], [-2.81, 2.7, 22.99], [-5.61, 4.61, 23.63], [-4.17, 1.34, 23.63], [-1.45, 1.34, 23.63], [-5.61, 2.06, 24.9], [-1.45, 5.34, 24.9], [-4.17, 5.34, 24.9], [-2.81, 3.97, 25.54], [-2.81, 0.71, 25.84], [-4.25, 2.7, 26.27], [-1.36, 2.7, 26.27], [-5.61, 4.92, 26.89], [-1.4, 0.0, 27.6], [-4.21, 0.0, 27.6], [-5.61, 1.76, 28.32], [-1.37, 3.94, 28.92], [-4.26, 3.95, 28.94], [-2.81, 5.96, 29.36], [-2.82, 2.68, 29.68], [-5.62, 4.61, 30.29], [-4.18, 1.34, 30.34], [-1.46, 1.34, 30.35], [-5.62, 2.05, 31.62], [-1.49, 5.34, 31.47], [-4.15, 5.3, 31.52], [-2.79, 3.94, 32.19], [-2.93, 0.59, 32.59], [-4.18, 2.68, 32.95], [-1.41, 2.7, 33.02], [-5.52, 4.7, 33.53], [-4.6, 0.08, 34.23], [-7.14, 0.41, 7.71], [-0.16, 1.92, 8.42], [-6.98, 3.91, 8.99], [-9.8, 3.99, 8.94], [-8.24, 5.96, 9.24], [-8.46, 2.7, 9.7], [-9.84, 1.31, 10.23], [-7.08, 1.35, 10.36], [-11.17, 4.63, 10.27], [-0.0, 2.06, 11.58], [-7.04, 5.35, 11.5], [-9.75, 5.35, 11.54], [-8.4, 4.0, 12.19], [-8.42, 0.71, 12.49], [-9.84, 2.72, 12.91], [-6.96, 2.72, 12.93], [0.0, 4.92, 13.54], [-7.01, 0.0, 14.25], [-9.82, 0.0, 14.25], [0.0, 1.76, 14.96], [-6.97, 3.97, 15.59], [-9.86, 3.97, 15.59], [-8.42, 5.96, 16.01], [-8.42, 2.7, 16.31], [0.0, 4.61, 16.95], [-9.78, 1.34, 16.95], [-7.06, 1.34, 16.95], [0.0, 2.06, 18.22], [-7.06, 5.34, 18.22], [-9.78, 5.34, 18.22], [-8.42, 3.97, 18.86], [-8.42, 0.71, 19.17], [-9.86, 2.7, 19.59], [-6.97, 2.7, 19.59], [0.0, 4.92, 20.21], [-7.01, 0.0, 20.93], [-9.82, 0.0, 20.93], [0.0, 1.76, 21.64], [-6.97, 3.97, 22.26], [-9.86, 3.97, 22.26], [-8.42, 5.96, 22.69], [-8.42, 2.7, 22.99], [0.0, 4.61, 23.63], [-9.78, 1.34, 23.63], [-7.06, 1.34, 23.63], [0.0, 2.06, 24.9], [-7.06, 5.34, 24.9], [-9.78, 5.34, 24.9], [-8.42, 3.97, 25.54], [-8.42, 0.71, 25.84], [-9.86, 2.7, 26.27], [-6.97, 2.7, 26.27], [0.0, 4.92, 26.89], [-7.01, 0.0, 27.6], [-9.82, 0.0, 27.6], [0.0, 1.76, 28.32], [-6.98, 3.96, 28.93], [-9.86, 3.95, 28.91], [-8.4, 5.96, 29.36], [-8.42, 2.71, 29.68], [-11.22, 4.61, 30.24], [-9.78, 1.37, 30.38], [-7.06, 1.36, 30.33], [-0.04, 2.08, 31.64], [-7.04, 5.36, 31.59], [-9.71, 5.36, 31.44], [-8.4, 3.99, 32.2], [-8.45, 0.79, 32.49], [-9.87, 2.77, 32.96], [-7.03, 2.68, 32.98], [-11.18, 5.06, 33.32], [-9.78, 0.05, 34.17], [-7.46, 2.43, 52.83], [-9.33, 1.28, 52.13], [-7.46, 0.23, 50.54], [-7.46, 2.49, 48.98], [-9.33, 1.35, 48.26], [-7.46, 2.5, 46.49], [-9.33, 1.35, 45.78], [-7.46, 0.26, 44.22], [-7.46, 2.51, 42.66], [-9.33, 1.36, 41.94], [-7.48, 2.47, 40.14], [-9.31, 1.4, 39.29], [-7.5, 0.08, 38.03], [-7.5, 2.77, 36.47], [-9.43, 1.52, 36.56], [-11.2, 2.43, 52.83], [-1.85, 1.28, 52.13], [-11.2, 0.23, 50.54], [-11.2, 2.49, 48.98], [-1.85, 1.35, 48.26], [-11.2, 2.5, 46.49], [-1.85, 1.35, 45.78], [-11.2, 0.26, 44.22], [-11.2, 2.51, 42.66], [-1.85, 1.36, 41.94], [-0.04, 2.43, 39.95], [-1.83, 1.2, 39.1], [-0.25, 6.33, 37.63], [-0.02, 1.91, 35.27], [-1.57, 0.05, 34.49], [-9.33, 5.77, 52.83], [-11.2, 4.62, 52.13], [-9.33, 3.57, 50.54], [-9.33, 5.83, 48.98], [-11.2, 4.68, 48.26], [-9.33, 5.84, 46.49], [-11.2, 4.69, 45.78], [-9.33, 3.6, 44.22], [-9.33, 5.85, 42.66], [-11.2, 4.7, 41.94], [-9.44, 5.96, 40.19], [-11.12, 4.68, 39.45], [-9.03, 3.94, 37.97], [-9.32, 5.82, 36.42], [-11.03, 4.27, 35.44], [-3.72, 2.43, 52.83], [-5.59, 1.28, 52.13], [-3.72, 0.23, 50.54], [-3.72, 2.49, 48.98], [-5.59, 1.35, 48.26], [-3.72, 2.5, 46.49], [-5.59, 1.35, 45.78], [-3.72, 0.26, 44.22], [-3.72, 2.51, 42.66], [-5.59, 1.36, 41.94], [-3.63, 2.44, 39.96], [-5.62, 1.46, 39.36], [-3.42, 6.46, 37.66], [-3.7, 1.99, 35.61], [-5.58, 1.56, 36.69], [-1.85, 5.77, 52.83], [-3.72, 4.62, 52.13], [-1.85, 3.57, 50.54], [-1.85, 5.83, 48.98], [-3.72, 4.68, 48.26], [-1.85, 5.84, 46.49], [-3.72, 4.69, 45.78], [-1.85, 3.6, 44.22], [-1.85, 5.85, 42.66], [-3.72, 4.7, 41.94], [-1.84, 5.77, 40.11], [-3.78, 4.68, 39.51], [-1.83, 2.7, 36.91], [-1.92, 5.16, 36.28], [-4.09, 4.23, 35.48], [-5.59, 5.77, 52.83], [-7.46, 4.62, 52.13], [-5.59, 3.57, 50.54], [-5.59, 5.83, 48.98], [-7.46, 4.68, 48.26], [-5.59, 5.84, 46.49], [-7.46, 4.69, 45.78], [-5.59, 3.6, 44.22], [-5.59, 5.85, 42.66], [-7.46, 4.7, 41.94], [-5.49, 5.97, 40.18], [-7.47, 4.81, 39.56], [-5.81, 3.95, 38.08], [-5.57, 5.87, 36.65], [-7.26, 4.85, 35.34]], "largest_force_eV_per_A": 0.064}, "notes_on_the_results": {"warnings": ["La₂Pd₂O₅'s bare levels, and so the dipole, are those of its partly filled plane, and may be far from a real surface's. So may the line-up, where the crystals hardly bond.", "In the slab of La₂O₃, the elements' potentials have shifted from the bulk's by amounts that differ by 0.32 eV, and their mean places its edges.", "The joined cell has rearranged, moving an atom of O in La₂O₃ by 1.8 Å, and another search could end elsewhere."]}, "run_times": ["structure search with the learned potential PET-MAD and D3 (234 atoms): 450 s on 16 vCPUs (AMD EPYC).", "r²SCAN+rVV10 potentials and edges of a bulk crystal in our DFT code, 2 runs (5 to 18 atoms): 6 to 8 s each on 16 vCPUs (AMD EPYC).", "HSE06 band edges of a bulk crystal in our DFT code, 2 runs (5 to 18 atoms): 7 to 20 s each on 16 vCPUs (AMD EPYC, Intel Xeon).", "r²SCAN+rVV10 relaxation of a slab in our DFT code, 3 runs (90 to 234 atoms): 48 to 2,028 s each on 16 vCPUs (AMD EPYC).", "r²SCAN+rVV10 single point of a slab in our DFT code, 3 runs (90 to 234 atoms): 21 to 360 s each on 16 vCPUs (AMD EPYC)."]}